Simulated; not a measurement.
{"series": "Adsorption of the methylsilanes on a free monolayer of MoS₂, with one top S in 16 missing", "what_changes": "the number of methyl groups", "about": "These values are gathered from the members' own records, and the series may have further members that aren't given here. A pair of members is compared in the methods that have both. The methods disagree on it if two put it in opposite orders, each by more than any stated margin, and it's otherwise too close to tell if one is within that margin. Signs are counted likewise. A percentage is null where the mean size is within the margin. Agreement between methods doesn't show that they're right.", "quantities": [{"quantity": "adsorption energy, in eV", "methods_and_checks": ["Plane-wave PAW DFT, with one adsorbate in a periodic slab's cell. A learned potential proposed the poses, r²SCAN+rVV10 relaxed the best, and the other functionals took its lowest structure, which they relaxed again on metals and left as it was elsewhere, so another form may be lower in them. Each value is for the lowest structure found in which the adsorbate stays whole, counted from the clean slab and the free adsorbate, and is negative for binding. A member that reacted in every start, or in effect in its lowest structure, is missing. Reactions weren't searched for and no barrier was calculated, so a member with no remark on a lower product may be only metastable too. Members can also differ in their cell, as each one's coverage shows, and unlike surfaces in their slab's thickness and in how fully they're ended."], "members": [{"member": "SiH4", "note": "0.7 per nm²; no bond to the surface; its class is unchecked against measurements", "r²SCAN+rVV10": -0.18, "rev-vdW-DF2": -0.19, "RPBE-D3": -0.21, "HSE06-D3": -0.3, "ωB97M-V": -0.23}, {"member": "SiHMe3", "note": "0.7 per nm²; no bond to the surface; its class is unchecked against measurements", "r²SCAN+rVV10": -0.4, "rev-vdW-DF2": -0.4, "RPBE-D3": -0.48, "HSE06-D3": -0.62, "ωB97M-V": -0.5}, {"member": "SiMe4", "note": "0.7 per nm²; no bond to the surface; its class is unchecked against measurements", "r²SCAN+rVV10": -0.4, "rev-vdW-DF2": -0.4, "RPBE-D3": -0.49, "HSE06-D3": -0.61, "ωB97M-V": -0.51}], "agreement": {"margin": 0.05, "all methods": {"on_each_member's_sign": {"agree": 3, "disagree": 0}, "on_each_pair's_order": {"agree": 2, "disagree": 0, "too_close_to_tell": 1}}, "rev-vdW-DF2 against r²SCAN+rVV10": {"on_each_member's_sign": {"agree": 3, "disagree": 0}, "on_each_pair's_order": {"agree": 2, "disagree": 0, "too_close_to_tell": 1}, "mean_difference": -0.00333, "mean_absolute_difference_as_percent_of_the_mean_size": 1.0, "mean_absolute_difference_in_changes_between_members_as_percent_of_their_mean_size": 4.5}, "RPBE-D3 against r²SCAN+rVV10": {"on_each_member's_sign": {"agree": 3, "disagree": 0}, "on_each_pair's_order": {"agree": 2, "disagree": 0, "too_close_to_tell": 1}, "mean_difference": -0.0667, "mean_absolute_difference_as_percent_of_the_mean_size": 20.4, "mean_absolute_difference_in_changes_between_members_as_percent_of_their_mean_size": 27.3}, "HSE06-D3 against r²SCAN+rVV10": {"on_each_member's_sign": {"agree": 3, "disagree": 0}, "on_each_pair's_order": {"agree": 2, "disagree": 0, "too_close_to_tell": 1}, "mean_difference": -0.183, "mean_absolute_difference_as_percent_of_the_mean_size": 56.1, "mean_absolute_difference_in_changes_between_members_as_percent_of_their_mean_size": 45.5}, "ωB97M-V against r²SCAN+rVV10": {"on_each_member's_sign": {"agree": 3, "disagree": 0}, "on_each_pair's_order": {"agree": 2, "disagree": 0, "too_close_to_tell": 1}, "mean_difference": -0.0867, "mean_absolute_difference_as_percent_of_the_mean_size": 26.5, "mean_absolute_difference_in_changes_between_members_as_percent_of_their_mean_size": 27.3}}}]}